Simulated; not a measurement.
{"property": "how strain changes a point defect's energies", "host": "wurtzite GaN", "formula": "GaN", "defect": "an interstitial F", "symbol": "F_i", "method": "Plane-wave PAW DFT, in a supercell of 156 sites with one k-point away from Γ, Gaussian smearing of 0.01 eV and no symmetry, at 0 K and without vibrations, dispersion or spin–orbit coupling. Each charge starts from its own lowest site, structure and spin, which a search of many sites, rebonded shapes and random moves had found in r²SCAN and HSE06, without strain and with an older build. HSE06 relaxed the atoms to 0.005 eV/Å without strain, and to 0.01 at each strain of the series. DD-r²SCAN and r²SCAN each moved the atoms again, without strain. Each method has its own lattice and elastic constants, and its cutoff's middle is 510 eV in HSE06, 570 eV in DD-r²SCAN and 570 eV in r²SCAN. DD-r²SCAN is a dielectric-dependent global hybrid on r²SCAN, whose 18.4% of exact exchange is the inverse of r²SCAN's optical permittivity. G₀W₀ gives only the slope of the host's gap, on r²SCAN's orbitals and lattice and among 6×6×2 k-points, and warned that its gap or screening isn't converged. Each relaxed cell was searched for lower electronic states. A strained one starts from the unstrained structure and magnetic order, so another form may come lower under strain. Dipoles come from the stress less the perfect supercell's, averaged over the defect's own symmetry. Charged formation energies have Kumagai and Oba's correction, with r²SCAN's static permittivity and its slope in the strain. Their dipoles take the band edge's own slope, in place of the program's estimated offset.", "known_error": "Against measurements, and as a share of their mean size, HSE06 missed the volumes of 12 dopants in Si, Ge, GaAs and diamond by 20% on average, the pressure shifts of 16 levels in Si, Ge, GaAs and InP by 19%, and the traceless dipoles of 6 defects in Si and diamond by 26%, with every clear sign right. Most of those levels' shifts are largely the band's own. No other host was checked, and so no oxide or nitride.", "definitions": "Strain and stress are positive in tension. The conventional cell's a lies along x and its b in the plane of x and y, and tensors are listed as xx, yy, zz, yz, xz and xy. The elastic dipole is minus the formation energy's slope in the strain, with the atoms' chemical potentials fixed. The relaxation volume is that energy's slope in the pressure, where 1 Å³ is 6.24 meV/GPa. It's the crystal's change of volume at a fixed number of sites. An atom's listed neighbours are only its nearest, and may leave out bonds that are over about a tenth longer. A charged defect's values depend on where its electrons go, and have the Fermi level tied to the valence band's top unless they name the conduction band. Where a strain splits either edge, dipoles and slopes take its mean, while the series takes the highest valence state and the lowest conduction one. Under biaxial strain the crystal is a film on the named plane with a free face, and under uniaxial stress a bar along the named direction with free sides, both by linear elasticity. Slopes are for the printed orientation under each equivalent plane or direction. The series takes at each sign the one that lowers the energy most, as if the defect could turn. Each charge is oriented and turned by itself, so the difference of two charges' printed slopes needn't be a level's. The values hold only for the printed form and its copies under the host's symmetry. Any form on an unlike site or along an unlike bond (basal instead of along c, or the reverse) wasn't strained, though it can lie close in energy and have slopes of the other sign.", "notes": ["At a biaxial strain of +2% in HSE06, the charge +1 may have changed its form, as an atom moved 0.41 Å."], "host_crystal": {"space_group": "P6_3mc", "a_b_c_Å": {"HSE06": [3.185, 3.185, 5.178], "DD-r²SCAN": [3.171, 3.171, 5.157], "r²SCAN": [3.184, 3.184, 5.184]}, "volume_per_atom_Å3": {"HSE06": 11.37, "DD-r²SCAN": 11.23, "r²SCAN": 11.38}, "bulk_modulus_GPa": {"HSE06": 199, "DD-r²SCAN": 209, "r²SCAN": 196}, "elastic_constants_in_HSE06_GPa": {"C11": 368, "C12": 134, "C13": 96, "C33": 402, "C44": 101, "C66": 117}, "band_gap_eV": {"HSE06": 3.22, "DD-r²SCAN": 3.81, "r²SCAN": 2.37}, "gap_under_pressure_meV_per_GPa": {"HSE06": 38.6, "DD-r²SCAN": 37.6, "r²SCAN": 35.7, "G₀W₀": 46.2}, "dipole_to_add_per_unit_charge_for_the_conduction_band_in_HSE06_eV": [5.9, 5.9, 11.2, 0.0, 0.0, 0.0]}, "states": [{"charge": 1, "net_spin_μB": 0, "structure_in_HSE06": {"point_group_within_0.1_Å": "m", "in_words": "One F lies between the sites, with 1 N at 1.47 Å and 1 Ga at 1.93 Å. One N has 1 F at 1.47 Å and 3 Ga at 1.97 to 2.00 Å, and lies 0.54 Å from a site of N, which in the perfect crystal has 4 neighbours at a mean 1.95 Å. The host's other largest moves are Ga by 0.76 Å.", "nearest_atoms_Å": ["N -0.21 -0.11 0.69", "F 0.21 0.11 -0.69", "Ga -0.23 -0.12 -2.56", "Ga -1.91 -1.09 0.86", "Ga -0.23 1.86 0.97", "Ga 1.49 -1.12 0.97"]}, "Bader_charges_and_volumes_in_HSE06": "F -0.55 e and 9.6 Å³; N -0.82 e and 11.0 Å³; the perfect host's Ga +1.69 e and 9.1 Å³; the perfect host's N -1.69 e and 13.7 Å³", "elastic_dipole_eV": {"HSE06": [9.8, 10.6, 22.4, 0.8, 1.4, -0.8], "DD-r²SCAN": [10.0, 10.9, 22.8, 0.8, 1.4, -0.8], "r²SCAN": [10.1, 10.9, 22.2, 0.8, 1.4, -0.7]}, "relaxation_volume_Å3": {"HSE06": 11.5, "DD-r²SCAN": 11.2, "r²SCAN": 11.8}, "relaxation_volume_with_the_Fermi_level_at_the_conduction_band_Å3": {"HSE06": 17.7, "DD-r²SCAN": 17.2, "r²SCAN": 17.5}, "slopes_of_the_formation_energy": {"meV_per_%_of_biaxial_strain": {"(0 0 1)": {"HSE06": -97, "DD-r²SCAN": -99, "r²SCAN": -106}}, "meV_per_%_of_strain_under_uniaxial_stress": {"[1 0 0], [1 1 0]": {"HSE06": -27, "DD-r²SCAN": -28, "r²SCAN": -30}, "[0 1 0]": {"HSE06": -44, "DD-r²SCAN": -45, "r²SCAN": -47}}}}, {"charge": -1, "net_spin_μB": 0, "structure_in_HSE06": {"point_group_within_0.1_Å": "3m", "in_words": "One F lies between the sites, with 3 Ga at 1.97 to 1.98 Å and 3 N at 2.31 Å.", "nearest_atoms_Å": ["F 0.00 0.00 0.00", "Ga 1.57 -0.91 -0.77", "Ga 0.00 1.82 -0.77", "Ga -1.57 -0.91 -0.77", "N 1.68 -0.97 1.24", "N 0.00 1.95 1.24", "N -1.69 -0.97 1.24"]}, "Bader_charges_and_volumes_in_HSE06": "F -0.86 e and 8.0 Å³", "elastic_dipole_eV": {"HSE06": [9.4, 9.4, 12.3, 0.0, 0.0, 0.0], "DD-r²SCAN": [9.6, 9.6, 12.8, 0.0, 0.0, 0.0], "r²SCAN": [9.1, 9.1, 12.3, 0.0, 0.0, 0.0]}, "relaxation_volume_Å3": {"HSE06": 8.4, "DD-r²SCAN": 8.2, "r²SCAN": 8.3}, "relaxation_volume_with_the_Fermi_level_at_the_conduction_band_Å3": {"HSE06": 2.2, "DD-r²SCAN": 2.1, "r²SCAN": 2.6}, "slopes_of_the_formation_energy": {"meV_per_%_of_biaxial_strain": {"(0 0 1)": {"HSE06": -129, "DD-r²SCAN": -130, "r²SCAN": -124}}, "meV_per_%_of_strain_under_uniaxial_stress": {"[1 0 0], [1 1 0], [0 1 0]": {"HSE06": -44, "DD-r²SCAN": -44, "r²SCAN": -42}}}}], "levels": [{"transition": "(+1/-1)", "above_the_valence_band_eV": {"HSE06": 0.73, "DD-r²SCAN": 0.84, "r²SCAN": 0.1}, "growth_of_its_distance_from_the_valence_band_meV_per_GPa": {"HSE06": -10, "DD-r²SCAN": -9, "r²SCAN": -11}, "growth_of_its_distance_from_the_conduction_band_meV_per_GPa": {"HSE06": 48, "DD-r²SCAN": 47, "r²SCAN": 46}}], "agreement_of_the_methods": "Each of the defect's volumes and slopes has 3 methods. Of the 11 that aren't close to zero, they agree on every sign, and their range is a median 5% of the largest size. They agree on the order of the charges' volumes.", "series_in_HSE06": {"hydrostatic_pressure": {"volume_change_%": [-1.5, 0.0, 1.5], "pressure_GPa": [3.09, 0.0, -2.88], "band_gap_eV": [3.341, 3.225, 3.11], "charge_+1": {"change_in_formation_energy_meV": [217, 0, -210], "the_same_at_the_conduction_band_meV": [333, 0, -325], "mean_distance_from_F_to_its_1_nearest_N_Å": [1.466, 1.469, 1.471]}, "charge_-1": {"change_in_formation_energy_meV": [158, 0, -154], "mean_distance_from_F_to_its_3_nearest_Ga_Å": [1.97, 1.975, 1.979]}, "(+1/-1)_above_the_valence_band_eV": [0.699, 0.729, 0.757]}, "biaxial_strain_on_(0 0 1)": {"strain_%": [-2.0, -1.0, 0.0, 1.0, 2.0], "stress_GPa": [-9.77, -4.71, 0.0, 4.37, 8.4], "volume_change_per_unit_strain": 1.52, "band_gap_eV": [3.321, 3.282, 3.225, 3.094, 2.944], "rise_of_the_valence_top_beyond_its_mean_slope_meV": [15, 4, 0, 62, 137], "charge_+1": {"change_in_formation_energy_meV": [201, 99, 0, -38, -73], "the_same_at_the_conduction_band_meV": [297, 156, 0, -169, -354], "mean_distance_from_F_to_its_1_nearest_N_Å": [1.462, 1.465, 1.469, 1.472, 1.473]}, "charge_-1": {"change_in_formation_energy_meV": [254, 128, 0, -189, -386], "mean_distance_from_F_to_its_3_nearest_Ga_Å": [1.951, 1.963, 1.975, 1.986, 1.998]}, "(+1/-1)_above_the_valence_band_eV": [0.755, 0.743, 0.729, 0.653, 0.572]}, "uniaxial_stress_along_[1 0 0]_unless_another_is_named": {"strain_%": [-1.0, 0.0, 1.0], "stress_GPa": [-3.15, 0.0, 3.02], "volume_change_per_unit_strain": 0.52, "band_gap_eV": [3.206, 3.225, 3.166], "rise_of_the_valence_top_beyond_its_mean_slope_meV": [39, 0, 36], "charge_+1": {"direction": ["[1 0 0]", null, "[0 1 0]"], "change_in_formation_energy_meV": [62, 0, -11], "the_same_at_the_conduction_band_meV": [43, 0, -70], "mean_distance_from_F_to_its_1_nearest_N_Å": [1.466, 1.469, 1.47]}, "charge_-1": {"change_in_formation_energy_meV": [6, 0, -79], "mean_distance_from_F_to_its_3_nearest_Ga_Å": [1.971, 1.975, 1.979]}, "(+1/-1)_above_the_valence_band_eV": [0.701, 0.729, 0.695]}}, "run_times": ["HSE06 relaxation and search for lower states of the perfect supercell, in the DFT code (156 atoms): 30 s on one H200.", "HSE06 relaxation and search for lower states, in the DFT code (157 atoms): 47 s on one H200.", "HSE06 relaxations and searches for lower states under strain of the perfect supercell, in the DFT code, 4 runs (156 atoms): 46 to 88 s each on one H200.", "HSE06 relaxations and searches for lower states under strain, in the DFT code, 2 runs (157 atoms): 191 to 211 s each on one H200.", "HSE06 relaxation and search for lower states, in the DFT code (157 atoms): 33 s on one H100.", "DD-r²SCAN relaxation and search for lower states of the perfect supercell, in the DFT code (156 atoms): 40 s on one H200.", "DD-r²SCAN relaxation and search for lower states, in the DFT code (157 atoms): 40 s on one H200.", "DD-r²SCAN relaxation and search for lower states, in the DFT code (157 atoms): 39 s on one H100.", "r²SCAN relaxation and search for lower states of the perfect supercell, in the DFT code (156 atoms): 181 s on 8 vCPUs (AMD EPYC).", "r²SCAN relaxation and search for lower states, in the DFT code, 2 runs (157 atoms): 125 to 151 s each on 8 vCPUs (AMD EPYC)."]}